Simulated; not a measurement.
{"material": "Pm-3m RuAl(100) on Pnma SrCO₃(001)", "family": "metals on semiconductors and insulators", "design": {"substrate": "SrCO3", "film": "RuAl", "fit": 1}, "method": "One abrupt interface between two stoichiometric slabs in vacuum, at 0 K, with the film strained to the substrate. Indices are on the axes of each space group's standard setting. Each crystal was relaxed beforehand in r²SCAN+rVV10 in VASP. The learned potential PET-MAD ranked its faces and endings, and with D3 chose the arrangement, and but for magnetic metals and some other magnets set the film's thinning and inner displacements and each slab's far face, which DFT holds as they are. r²SCAN+rVV10 in our DFT code (PAW, 480 eV, dipole correction) relaxed up to 6 Å on each side of the interface, and the same atoms of each slab alone, for up to three pairs of endings. The values are those of the pair with the highest work of separation less the cost of its two cuts, which is the potential's less what the bare slabs gain in DFT. Band edges are those of the unstrained bulk crystals in HSE06, plus any spin–orbit shift from r²SCAN in VASP, lined up by the atoms' potentials in each slab's middle, and followed to the interface along any field there.", "check_against_measurements": {"summary": "The barriers were compared with published measurements on 249 pairs, whatever face was measured and with a pair's two barriers related by its measured gap, and were 0.45 eV off for electrons and 0.53 for holes (root mean square), with the largest misses on wide gaps. Their differences between two substrates under one metal beat predicting none, though for electrons only narrowly without the gaps of over 5 eV, but those between two metals on one substrate didn't: they were 0.44 eV off against 0.38, though 70% of those measured at 0.2 eV or more had the right sign. The works were compared with those of 62 pairs, mostly from liquid drops on ceramics or glass and then raised by 28% (the median by which the solid metals' calculated surface energies exceed their liquids' measured surface tensions), and were 0.76 J/m² too high on average, most of all on nitrides, SiC and diamond, and their differences were worse than predicting none (1.04 against 0.54 J/m²). The dipole is unchecked. Where two metals' barriers were calculated to differ by 0.65 eV or more, the measured difference was typically a third of that, so a ranking of metals is the calculation's, and may not hold in real contacts. The 25 electron barriers that were calculated at 0.6 eV or less, with 1.5 eV or more for holes, were 0.5 eV too low on average. About a fifth of the library was added after this comparison: most of its magnets, ordered alloys and semimetals, every crystal of over 24 atoms, and those with Pr, Nd or a noble gas. Eleven electron barriers with those metals, seven of them Cr's, were then 0.77 eV off, or 0.43 without Cr on BN, which was 2.2 eV too low. Three more were stopped unfinished.", "properties": {"electron barrier": {"bar": "missed, with an error in a change of substrate of 0.63 eV, against a bar of 0.40 and 1.31 for predicting no change", "least_change_taken_as_resolved": "0.65 eV"}, "hole barrier": {"bar": "missed, with an error in a change of substrate of 0.80 eV, against a bar of 0.40 and 1.71 for predicting no change", "least_change_taken_as_resolved": "0.8 eV"}}, "failed": {"a barrier's change between two metals on one substrate": "an error of 0.44 eV, against a bar of 0.40 and 0.38 for predicting no change", "work of separation": "an error in a change of 1.04 J/m², against a bar of 0.45 and 0.54 for predicting no change"}}, "known_limit": "Against measurements of liquid metals on crystals with a gap, this method's works of separation did worse than predicting no change. They are those of ideal, clean faces, and can be many times the measured ones, above all on diamond, SiC and nitrides.", "warnings": ["Nothing tests how far the two crystals would react in time, or whether this interface could be grown. Other faces, endings or oxygen contents can give very different values."], "substrate": {"formula": "SrCO3", "space_group": "Pnma", "lattice_lengths_A": [5.914, 5.107, 8.407], "face": "(001)", "cells_in_the_ending": 1, "outer_planes_before_relaxing": "SrO, O₂ at 0.8 Å, C₂ at 1.4 Å, O₂ at 2.0 Å", "on_the_relaxed_bare_face": "each element's outermost atom lies at a depth of 0.0 Å for O, 0.2 Å for Sr and 1.3 Å for C", "hse06_gap_eV": 6.4, "r2scan_rvv10_gap_without_spin_orbit_coupling_eV": 5.05, "spin_orbit_coupling_included": true, "bare_ionisation_energy_eV": 5.79, "bare_electron_affinity_eV": -0.61}, "film": {"formula": "RuAl", "space_group": "Pm-3m", "lattice_lengths_A": [2.979, 2.979, 2.979], "face": "(100)", "cells_in_the_ending": 1, "outer_planes_before_relaxing": "Ru, Al at 1.5 Å, Ru at 3.0 Å", "on_the_relaxed_bare_face": "each element's outermost atom lies at a depth of 0.0 Å for Ru and 1.3 Å for Al", "note": "The lattice lengths are the unstrained crystal's, and the bare levels the strained film's.", "bare_work_function_eV": 4.47}, "fit": "10 cells of RuAl(100) on 3 of SrCO₃(001), with [010] along [100], in 90.6 Å² and 230 atoms; the film is strained by +2.9% and −0.7% in the plane and −0.8% along its normal", "values": {"electron_barrier_eV": 2.14, "hole_barrier_eV": 4.27, "work_of_separation_J_per_m2": 1.02, "shortest_distance_across_A": 2.15, "interface_dipole_eV": 2.94}, "standard_errors": {}, "definitions": {"electron_barrier_eV": "The substrate's conduction edge less the Fermi level.", "hole_barrier_eV": "The Fermi level less the substrate's valence edge.", "work_of_separation_J_per_m2": "The energy to part the interface into two relaxed slabs, with the film still strained.", "shortest_distance_across_A": "The shortest distance between an atom of the substrate and one of the film.", "interface_dipole_eV": "How far joining raises the film's levels against the substrate's, from where a common vacuum level puts them."}, "search": ["the learned potential PET-MAD, with D3's dispersion, relaxed 32 placings of 2 pairs of endings, and has a work of separation of 1.25 J/m² for this one", "SrCO₃ ends, before relaxing and in one cell of its face, in SrO, O₂ at 0.8 Å, C₂ at 1.4 Å, O₂ at 2.0 Å", "RuAl ends, before relaxing and in one cell of its face, in Ru, Al at 1.5 Å, Ru at 3.0 Å"], "other_endings": ["in the same DFT with RuAl ending in Al, Ru at 1.5 Å, Al at 3.0 Å, which ranks 0.59 J/m² behind: electron barrier 0.77 eV, hole barrier 5.64 eV, dipole +3.13 eV and work of separation 0.52 J/m², with a bare work function of 3.29 eV for RuAl and Al–O nearest across (its joined cell's furthest atom, of O, moved 1.18 Å; less sure, for a field in a slab and an unsettled relaxation)"], "bonding": "shortest distance across 2.15 Å (Ru–O, the film's atom first); contacts within 1.17 times their covalent radii and 0.7 Å of both atoms' shortest: Ru–O 6.6 per nm² at 2.15–2.37 Å, Ru–Sr 4.4 per nm² at 2.93–3.28 Å, Al–Sr 1.1 per nm² at 3.38 Å", "structure": {"cell_A": [[0.0, 5.914, 0.0], [-15.322, 0.0, 0.0], [0.0, 0.0, 44.8]], "symbols": "Sr O O O C C O O O Sr Sr O O O C C O O O Sr Sr O O O C C O O O Sr Sr O O O C C O O O Sr Sr O O O C C O O O Sr Sr O O O C C O O O Sr Sr O O O C C O O O Sr Sr O O O C C O O O Sr Sr O O O C C O O O Sr Sr O O O C C O O O Sr Sr O O O C C O O O Sr Sr O O O C C O O O Sr Sr O O O C C O O O Sr Sr O O O C C O O O Sr Sr O O O C C O O O Sr Al Ru Al Ru Al Ru Al Ru Al Ru Al Ru Al Ru Al Ru Al Ru Al Ru Al Ru Al Ru Al Ru Al Ru Al Ru Al Ru Al Ru Al Ru Al Ru Al Ru Al Ru Al Ru Al Ru Al Ru Al Ru Al Ru Al Ru Al Ru Al Ru Al Ru Al Ru Al Ru Al Ru Al Ru Al Ru Al Ru Al Ru Al Ru Al Ru Al Ru", "substrate_atoms": 150, "positions_from_the_learned_potential_A": [[-8.94, 1.6, 6.85], [-6.39, 0.75, 6.61], [-5.26, 3.47, 7.46], [-7.51, 3.47, 7.46], [-6.38, 0.56, 7.87], [-6.39, 3.49, 8.08], [-5.27, 0.5, 8.53], [-7.49, 0.51, 8.54], [-6.39, 3.57, 9.37], [-8.94, 4.47, 9.42], [-6.38, 1.45, 10.81], [-8.94, 2.36, 10.84], [-10.06, 5.39, 11.62], [-7.82, 5.39, 11.62], [-8.94, 2.43, 12.13], [-8.94, 5.39, 12.27], [-10.06, 2.43, 12.78], [-7.82, 2.43, 12.78], [-8.94, 5.33, 13.56], [-6.38, 4.4, 13.6], [-8.94, 1.52, 15.01], [-6.38, 0.59, 15.04], [-5.27, 3.48, 15.83], [-7.5, 3.48, 15.83], [-6.38, 0.53, 16.33], [-6.38, 3.48, 16.48], [-5.27, 0.53, 16.98], [-7.5, 0.53, 16.98], [-6.38, 3.54, 17.77], [-8.94, 4.48, 17.8], [-6.38, 1.44, 19.21], [-8.94, 2.37, 19.24], [-10.06, 5.39, 20.03], [-7.82, 5.39, 20.03], [-8.94, 2.43, 20.53], [-8.94, 5.39, 20.68], [-10.06, 2.43, 21.18], [-7.82, 2.43, 21.18], [-8.94, 5.36, 21.98], [-6.38, 4.42, 21.98], [-8.89, 1.55, 23.39], [-6.41, 0.51, 23.87], [-5.22, 3.51, 24.16], [-7.43, 3.41, 24.31], [-6.26, 0.56, 25.16], [-6.28, 3.45, 24.89], [-5.08, 0.61, 25.67], [-7.31, 0.59, 25.89], [-6.18, 3.51, 26.16], [-8.92, 4.62, 25.94], [-3.83, 1.6, 6.85], [-1.28, 0.75, 6.61], [-0.15, 3.47, 7.46], [-2.4, 3.47, 7.46], [-1.28, 0.56, 7.87], [-1.28, 3.49, 8.08], [-0.17, 0.5, 8.53], [-2.39, 0.51, 8.54], [-1.28, 3.57, 9.37], [-3.83, 4.47, 9.42], [-1.28, 1.45, 10.81], [-3.83, 2.36, 10.84], [-4.95, 5.39, 11.62], [-2.71, 5.39, 11.62], [-3.83, 2.43, 12.13], [-3.83, 5.39, 12.27], [-4.95, 2.43, 12.78], [-2.71, 2.43, 12.78], [-3.83, 5.33, 13.56], [-1.28, 4.4, 13.6], [-3.83, 1.52, 15.01], [-1.28, 0.59, 15.04], [-0.16, 3.48, 15.83], [-2.4, 3.48, 15.83], [-1.28, 0.53, 16.33], [-1.28, 3.48, 16.48], [-0.16, 0.53, 16.98], [-2.4, 0.53, 16.98], [-1.28, 3.54, 17.77], [-3.83, 4.48, 17.8], [-1.28, 1.44, 19.21], [-3.83, 2.37, 19.24], [-4.95, 5.39, 20.03], [-2.71, 5.39, 20.03], [-3.83, 2.43, 20.53], [-3.83, 5.39, 20.68], [-4.95, 2.43, 21.18], [-2.71, 2.43, 21.18], [-3.85, 5.31, 21.96], [-1.29, 4.37, 21.96], [-3.97, 1.48, 23.32], [-2.04, 5.89, 23.94], [-0.11, 3.33, 24.04], [-2.3, 2.99, 24.2], [-1.31, 0.34, 24.94], [-1.17, 3.24, 24.75], [-0.06, 0.47, 24.82], [-1.91, 0.53, 26.06], [-1.11, 3.55, 26.0], [-3.52, 4.57, 25.76], [-14.05, 1.6, 6.85], [-11.49, 0.75, 6.61], [-10.37, 3.47, 7.46], [-12.62, 3.47, 7.46], [-11.49, 0.56, 7.87], [-11.49, 3.49, 8.08], [-10.38, 0.5, 8.53], [-12.6, 0.51, 8.54], [-11.49, 3.57, 9.37], [-14.05, 4.47, 9.42], [-11.49, 1.45, 10.81], [-14.05, 2.36, 10.84], [-15.16, 5.39, 11.62], [-12.93, 5.39, 11.62], [-14.05, 2.43, 12.13], [-14.05, 5.39, 12.27], [-15.16, 2.43, 12.78], [-12.93, 2.43, 12.78], [-14.05, 5.33, 13.56], [-11.49, 4.4, 13.6], [-14.05, 1.52, 15.01], [-11.49, 0.59, 15.04], [-10.37, 3.48, 15.83], [-12.61, 3.48, 15.83], [-11.49, 0.53, 16.33], [-11.49, 3.48, 16.48], [-10.37, 0.53, 16.98], [-12.61, 0.53, 16.98], [-11.49, 3.54, 17.77], [-14.05, 4.48, 17.8], [-11.49, 1.44, 19.21], [-14.05, 2.37, 19.24], [-15.16, 5.39, 20.03], [-12.93, 5.39, 20.03], [-14.05, 2.43, 20.53], [-14.05, 5.39, 20.68], [-15.16, 2.43, 21.18], [-12.93, 2.43, 21.18], [-14.04, 5.35, 21.97], [-11.47, 4.43, 21.95], [-13.82, 1.55, 23.33], [-11.36, 0.56, 23.87], [-10.31, 3.44, 24.2], [-12.52, 3.53, 24.12], [-11.52, 0.63, 25.16], [-11.44, 3.51, 24.81], [-10.46, 0.64, 25.9], [-12.69, 0.71, 25.66], [-11.51, 3.64, 26.08], [-14.11, 4.57, 25.81], [-8.97, 4.92, 38.19], [-10.51, 3.44, 36.95], [-8.97, 4.92, 35.39], [-10.51, 3.44, 33.96], [-8.96, 4.91, 32.54], [-10.46, 3.47, 31.03], [-8.96, 4.91, 29.4], [-10.72, 3.4, 28.16], [-5.91, 4.92, 38.19], [-7.44, 3.44, 36.95], [-5.91, 4.92, 35.39], [-7.44, 3.44, 33.96], [-5.91, 4.92, 32.5], [-7.48, 3.46, 31.02], [-5.94, 4.96, 29.63], [-7.24, 3.35, 28.16], [-2.84, 4.92, 38.19], [-4.38, 3.44, 36.95], [-2.84, 4.92, 35.39], [-4.38, 3.44, 33.96], [-2.84, 4.91, 32.5], [-4.36, 3.45, 31.01], [-2.93, 4.92, 29.39], [-4.65, 3.3, 28.19], [-15.1, 4.92, 38.19], [-1.31, 3.44, 36.95], [-15.1, 4.92, 35.39], [-1.31, 3.44, 33.96], [-15.11, 4.92, 32.49], [-1.32, 3.48, 30.96], [-15.05, 4.98, 29.37], [-1.3, 3.42, 28.14], [-12.04, 4.92, 38.19], [-13.57, 3.44, 36.95], [-12.04, 4.92, 35.39], [-13.57, 3.44, 33.96], [-12.05, 4.92, 32.49], [-13.6, 3.45, 30.98], [-11.98, 4.99, 29.62], [-13.36, 3.25, 28.31], [-8.97, 1.96, 38.19], [-10.51, 0.48, 36.95], [-8.97, 1.96, 35.39], [-10.51, 0.48, 33.96], [-8.97, 1.97, 32.52], [-10.43, 0.46, 31.05], [-8.98, 1.99, 29.51], [-10.57, 0.58, 28.1], [-5.91, 1.96, 38.19], [-7.44, 0.48, 36.95], [-5.91, 1.96, 35.39], [-7.44, 0.48, 33.96], [-5.91, 1.96, 32.5], [-7.5, 0.47, 31.03], [-5.96, 1.92, 29.75], [-7.33, 0.59, 28.1], [-2.84, 1.96, 38.19], [-4.38, 0.48, 36.95], [-2.84, 1.96, 35.39], [-4.38, 0.48, 33.96], [-2.83, 1.96, 32.48], [-4.35, 0.47, 31.01], [-2.86, 1.95, 29.5], [-4.64, 0.61, 28.1], [-15.1, 1.96, 38.19], [-1.31, 0.48, 36.95], [-15.1, 1.96, 35.39], [-1.31, 0.48, 33.96], [-15.12, 1.96, 32.47], [-1.33, 0.44, 30.98], [-15.16, 1.9, 29.52], [-1.39, 0.51, 28.08], [-12.04, 1.96, 38.19], [-13.57, 0.48, 36.95], [-12.04, 1.96, 35.39], [-13.57, 0.48, 33.96], [-12.04, 1.97, 32.5], [-13.59, 0.48, 31.0], [-11.92, 1.91, 29.77], [-13.28, 0.68, 28.1]], "relaxed_positions_A": [[-8.94, 1.6, 6.85], [-6.39, 0.75, 6.61], [-5.26, 3.47, 7.46], [-7.51, 3.47, 7.46], [-6.38, 0.56, 7.87], [-6.39, 3.49, 8.08], [-5.27, 0.5, 8.53], [-7.49, 0.51, 8.54], [-6.39, 3.57, 9.37], [-8.94, 4.47, 9.42], [-6.38, 1.45, 10.81], [-8.94, 2.36, 10.84], [-10.06, 5.39, 11.62], [-7.82, 5.39, 11.62], [-8.94, 2.43, 12.13], [-8.94, 5.39, 12.27], [-10.06, 2.43, 12.78], [-7.82, 2.43, 12.78], [-8.94, 5.33, 13.56], [-6.38, 4.4, 13.6], [-8.94, 1.52, 15.01], [-6.38, 0.59, 15.04], [-5.27, 3.48, 15.83], [-7.5, 3.48, 15.83], [-6.38, 0.53, 16.33], [-6.38, 3.48, 16.48], [-5.27, 0.53, 16.98], [-7.5, 0.53, 16.98], [-6.38, 3.54, 17.77], [-8.94, 4.48, 17.8], [-6.38, 1.44, 19.21], [-8.94, 2.37, 19.24], [-10.06, 5.39, 20.03], [-7.82, 5.39, 20.03], [-8.94, 2.43, 20.53], [-8.94, 5.39, 20.68], [-10.06, 2.43, 21.18], [-7.82, 2.43, 21.18], [-8.94, 5.36, 21.97], [-6.39, 4.43, 22.04], [-8.89, 1.52, 23.51], [-6.42, 0.52, 23.77], [-5.22, 3.53, 24.14], [-7.44, 3.45, 24.26], [-6.27, 0.57, 25.07], [-6.29, 3.5, 24.86], [-5.09, 0.61, 25.56], [-7.32, 0.61, 25.81], [-6.21, 3.6, 26.13], [-8.9, 4.59, 26.05], [-3.83, 1.6, 6.85], [-1.28, 0.75, 6.61], [-0.15, 3.47, 7.46], [-2.4, 3.47, 7.46], [-1.28, 0.56, 7.87], [-1.28, 3.49, 8.08], [-0.17, 0.5, 8.53], [-2.39, 0.51, 8.54], [-1.28, 3.57, 9.37], [-3.83, 4.47, 9.42], [-1.28, 1.45, 10.81], [-3.83, 2.36, 10.84], [-4.95, 5.39, 11.62], [-2.71, 5.39, 11.62], [-3.83, 2.43, 12.13], [-3.83, 5.39, 12.27], [-4.95, 2.43, 12.78], [-2.71, 2.43, 12.78], [-3.83, 5.33, 13.56], [-1.28, 4.4, 13.6], [-3.83, 1.52, 15.01], [-1.28, 0.59, 15.04], [-0.16, 3.48, 15.83], [-2.4, 3.48, 15.83], [-1.28, 0.53, 16.33], [-1.28, 3.48, 16.48], [-0.16, 0.53, 16.98], [-2.4, 0.53, 16.98], [-1.28, 3.54, 17.77], [-3.83, 4.48, 17.8], [-1.28, 1.44, 19.21], [-3.83, 2.37, 19.24], [-4.95, 5.39, 20.03], [-2.71, 5.39, 20.03], [-3.83, 2.43, 20.53], [-3.83, 5.39, 20.68], [-4.95, 2.43, 21.18], [-2.71, 2.43, 21.18], [-3.84, 5.31, 21.96], [-1.29, 4.37, 22.04], [-3.96, 1.48, 23.38], [-2.02, 5.92, 23.9], [-0.09, 3.3, 24.07], [-2.3, 3.06, 24.16], [-1.32, 0.35, 24.94], [-1.18, 3.27, 24.76], [-0.05, 0.4, 24.87], [-1.96, 0.58, 26.03], [-1.16, 3.58, 25.99], [-3.56, 4.55, 25.88], [-14.05, 1.6, 6.85], [-11.49, 0.75, 6.61], [-10.37, 3.47, 7.46], [-12.62, 3.47, 7.46], [-11.49, 0.56, 7.87], [-11.49, 3.49, 8.08], [-10.38, 0.5, 8.53], [-12.6, 0.51, 8.54], [-11.49, 3.57, 9.37], [-14.05, 4.47, 9.42], [-11.49, 1.45, 10.81], [-14.05, 2.36, 10.84], [-15.16, 5.39, 11.62], [-12.93, 5.39, 11.62], [-14.05, 2.43, 12.13], [-14.05, 5.39, 12.27], [-15.16, 2.43, 12.78], [-12.93, 2.43, 12.78], [-14.05, 5.33, 13.56], [-11.49, 4.4, 13.6], [-14.05, 1.52, 15.01], [-11.49, 0.59, 15.04], [-10.37, 3.48, 15.83], [-12.61, 3.48, 15.83], [-11.49, 0.53, 16.33], [-11.49, 3.48, 16.48], [-10.37, 0.53, 16.98], [-12.61, 0.53, 16.98], [-11.49, 3.54, 17.77], [-14.05, 4.48, 17.8], [-11.49, 1.44, 19.21], [-14.05, 2.37, 19.24], [-15.16, 5.39, 20.03], [-12.93, 5.39, 20.03], [-14.05, 2.43, 20.53], [-14.05, 5.39, 20.68], [-15.16, 2.43, 21.18], [-12.93, 2.43, 21.18], [-14.04, 5.35, 21.96], [-11.46, 4.44, 22.02], [-13.83, 1.53, 23.4], [-11.36, 0.54, 23.78], [-10.29, 3.48, 24.18], [-12.52, 3.52, 24.13], [-11.49, 0.61, 25.08], [-11.42, 3.53, 24.82], [-10.43, 0.66, 25.8], [-12.67, 0.65, 25.58], [-11.47, 3.67, 26.07], [-14.09, 4.51, 25.94], [-8.95, 4.93, 38.27], [-10.49, 3.44, 37.03], [-8.95, 4.92, 35.47], [-10.49, 3.44, 34.04], [-8.94, 4.91, 32.64], [-10.45, 3.49, 31.1], [-8.95, 4.94, 29.41], [-10.78, 3.33, 28.24], [-5.89, 4.93, 38.27], [-7.42, 3.44, 37.03], [-5.89, 4.92, 35.47], [-7.42, 3.44, 34.04], [-5.89, 4.92, 32.59], [-7.47, 3.49, 31.08], [-5.92, 4.97, 29.72], [-7.15, 3.28, 28.25], [-2.82, 4.93, 38.27], [-4.36, 3.44, 37.03], [-2.82, 4.92, 35.47], [-4.36, 3.44, 34.04], [-2.82, 4.91, 32.6], [-4.33, 3.47, 31.09], [-2.86, 4.94, 29.46], [-4.58, 3.24, 28.35], [-15.08, 4.93, 38.27], [-1.29, 3.44, 37.03], [-15.08, 4.92, 35.47], [-1.29, 3.44, 34.04], [-15.08, 4.92, 32.59], [-1.28, 3.49, 31.04], [-15.11, 5.01, 29.43], [-1.29, 3.36, 28.19], [-12.02, 4.93, 38.27], [-13.55, 3.44, 37.03], [-12.02, 4.92, 35.47], [-13.55, 3.44, 34.04], [-12.03, 4.92, 32.59], [-13.59, 3.46, 31.03], [-11.94, 5.03, 29.72], [-13.34, 3.23, 28.46], [-8.95, 1.97, 38.27], [-10.49, 0.49, 37.03], [-8.95, 1.97, 35.47], [-10.49, 0.49, 34.04], [-8.95, 1.99, 32.6], [-10.39, 0.45, 31.13], [-8.96, 2.0, 29.62], [-10.62, 0.68, 28.15], [-5.89, 1.97, 38.27], [-7.42, 0.49, 37.03], [-5.89, 1.97, 35.47], [-7.42, 0.49, 34.04], [-5.9, 1.97, 32.59], [-7.49, 0.46, 31.1], [-5.94, 1.92, 29.92], [-7.23, 0.68, 28.17], [-2.82, 1.97, 38.27], [-4.36, 0.49, 37.03], [-2.82, 1.97, 35.47], [-4.36, 0.49, 34.04], [-2.79, 1.97, 32.57], [-4.32, 0.46, 31.11], [-2.79, 1.94, 29.67], [-4.6, 0.68, 28.23], [-15.08, 1.97, 38.27], [-1.29, 0.49, 37.03], [-15.08, 1.97, 35.47], [-1.29, 0.49, 34.04], [-15.11, 1.96, 32.56], [-1.31, 0.42, 31.07], [-15.19, 1.88, 29.65], [-1.39, 0.58, 28.1], [-12.02, 1.97, 38.27], [-13.55, 0.49, 37.03], [-12.02, 1.97, 35.47], [-13.55, 0.49, 34.04], [-12.02, 1.97, 32.59], [-13.58, 0.47, 31.09], [-11.91, 1.89, 29.92], [-13.27, 0.72, 28.2]], "largest_force_eV_per_A": 0.075}, "run_times": ["structure search with the learned potential PET-MAD and D3 (230 atoms): 882 s on 16 vCPUs (AMD EPYC).", "r²SCAN+rVV10 potentials and edges of a bulk crystal in our DFT code (20 atoms): 7 s on 16 vCPUs (AMD EPYC).", "HSE06 band edges of a bulk crystal in our DFT code (20 atoms): 9 s on 16 vCPUs (AMD EPYC).", "r²SCAN+rVV10 relaxation of a slab in our DFT code, 3 runs (230 atoms): 4,593 to 6,259 s each on 16 vCPUs (AMD EPYC, Intel Xeon).", "r²SCAN+rVV10 relaxation of a slab in our DFT code, 4 runs (80 to 230 atoms): 152 to 1,356 s each on 16 vCPUs (AMD EPYC, Intel Xeon).", "r²SCAN+rVV10 single point of a slab in our DFT code, 4 runs (80 to 230 atoms): 34 to 432 s each on 16 vCPUs (AMD EPYC, Intel Xeon).", "r²SCAN+rVV10 relaxation of a slab in our DFT code (230 atoms): 8,861 s on 16 vCPUs (AMD EPYC).", "r²SCAN+rVV10 single point of a slab in our DFT code (230 atoms): 4,840 s on 16 vCPUs (AMD EPYC)."]}